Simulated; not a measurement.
{"formula": "Sr2Cu3Si5", "space_group": "Ibam", "property": "orbital make-up of the electronic states", "method": {"name": "r²SCAN, with Löwdin's projections of the states", "program": "our DFT code", "known_error": "In our tests on 61 crystals, our DFT code and VASP agreed within 0.05 eV on a centre and 1 point on a share nine times in ten, but another choice of orbitals often changes a share by 10 to 60% of itself, and typically moves a centre by 0.1 eV, or by 0.3 for an early metal's d and 0.7 for a metal's p."}, "notes": ["Our DFT code projects the states on free atoms' orbitals, made orthogonal by Löwdin's method, and our own script averages over energy, so counts and shares are approximate.", "A shell's centre is the mean energy of the middle 80% of its filled states, over all its element's atoms, and its marks are the means around their 10% and 90% points. Its count includes its share of the bonds, so a formally empty shell has one too.", "Energies are from the Fermi level, and states are counted down to −12 eV, or −17 for Si 3p. A shell may have gaps between its marks, so its centre is a mean and needn't be a level. Weight in a distant band can pull a mark far out, and the centre too.", "Densities of states are of both spins, and are converged to about 5%, except beside narrow peaks and in dips. Those at the Fermi level are averaged over about 0.1 eV, so beside a steep edge they take in its tail.", "The rest of the states lies in shells that aren't named, such as most elements' outer s, or in no orbital, as between the atoms. Most metals' empty p shells aren't projected on, so their neighbours' counts and shares take in part of that weight.", "The empty d shell of Sr is projected on for the shares, and not for the counts.", "The d shell of Sr is wide enough to take in part of the neighbours' states, so its weight at the Fermi level can be too high."], "values": {"filled_shells": {"Cu 3d": {"electrons_per_atom": 9.7, "centre_eV": -3.73, "lower_mark_eV": -4.6, "upper_mark_eV": -2.6}, "Si 3p": {"electrons_per_atom": 3.2, "centre_eV": -3.51, "lower_mark_eV": -7.7, "upper_mark_eV": -0.8}}, "states_at_the_fermi_level_per_eV_per_atom": 0.22, "mean_states_per_eV_per_atom_in_ranges_from_the_fermi_level": {"−1.5 to 0 eV": 0.36, "−0.3 to 0 eV": 0.29, "0 to 0.3 eV": 0.18, "0 to 1.5 eV": 0.23}, "shares_at_the_fermi_level_percent": {"Si 3p": 54, "Sr 4d": 17, "Cu 3d": 10, "the rest": 19}, "states_at_the_fermi_level_per_eV_per_atom_of_its_element": {"Sr 4d": 0.18, "Cu 3d": 0.076, "Si 3p": 0.24}}, "structure": {"cell": {"a": 10.177, "b": 11.729, "c": 5.836}, "sites": [["Sr", "8j", 0.2459, 0.3756, 0], ["Cu", "4a", 0, 0, 0.25], ["Cu", "8j", 0.1232, 0.6295, 0], ["Si", "4b", 0.5, 0, 0.25], ["Si", "8g", 0, 0.2435, 0.25], ["Si", "8j", 0.1346, 0.1214, 0]], "relaxed_in": "r²SCAN", "starting_structure": "a guess, made by putting other elements into a known structure and scaling its cell"}, "ground_state": {"method": "r²SCAN", "program": "our DFT code", "energy_above_hull_meV_per_atom": 50, "magnetic_order": "none"}, "notes_on_the_results": {"notes": ["Within 1.5 eV of the Fermi level the density of states, per eV and atom and averaged over about 0.1 eV, is highest (0.40) at −0.95 eV. Within 1.5 eV of the Fermi level it is lowest (0.17) at +0.10 eV.", "The remaining notes are on the crystal's structure and ground state.", "The crystal's relaxation began in space group C2/c with 20 atoms in the primitive cell, and ended within 0.03 Å of the higher symmetry of space group Ibam."]}, "run_times": {"this_property": ["Our DFT code, r²SCAN single point with density of states, 2 runs (20 atoms, 175 k-points, 1,053-point k-mesh for the density of states): 52 to 73 s each on 16 vCPUs (AMD EPYC).", "Of these, the runs added for the analysis of the shells (methods run: r²SCAN) used 19 vCPU-minutes.", "Of these, the runs added for the analysis of the Fermi level (methods run: r²SCAN) used 14 vCPU-minutes.", "A calculation may also rest on runs that weren't added for it."]}}